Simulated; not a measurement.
{"formula": "Cr3Se3S", "space_group": "Cm", "property": "magnetic ground state among collinear orders", "method": {"name": "r²SCAN", "program": "dft", "known_error": "On metals of V to Ni other than oxides and halides in our tests, it told rightly whether a magnet has a net moment or is an antiferromagnet in 82 of 96, made strong magnets' net moments 14% too large on average, and gave moments to 13 of 22 that have no magnetic order. Its competing phases and elements may have used one too. Put on one zero, their energies agreed within 0.13 meV per atom in nine of ten, but about one magnetic run in fifty ended in another state."}, "notes": ["The moments are spins alone, and a site's is that within a sphere whose radius is about 0.4 of its atom's shortest bond.", "A label such as Cr1 counts that element's sites, in the structure's order.", "The polarisation is averaged over about 0.1 eV.", "Without a U, r²SCAN can turn an insulating sulfide or selenide with moments into a metal, as r²SCAN did GaV₄S₈ in our tests, though most such metals had no gap in HSE06 either.", "r²SCAN can give a metal moments that are too large, or that the real one lacks, and can choose the wrong order.", "r²SCAN's large moments on Cr made several metals' volumes over 5% too large in our tests."], "caution": "Some of these results are doubtful; see the notes after them.", "structure": {"cell": {"a": 13.402, "b": 3.64, "c": 6.325, "beta": 118.24}, "sites": [["Cr", "2a", 0, 0, 0], ["Cr", "2a", 0.2598, 0, 0.2529], ["Cr", "2a", 0.5256, 0, 0.4799], ["Se", "2a", 0.3819, 0, 0.0349], ["Se", "2a", 0.629, 0, 0.9499], ["Se", "2a", 0.8968, 0, 0.5365], ["S", "2a", 0.1278, 0, 0.4224]], "relaxed_in": "r²SCAN", "starting_structure": "a guess, made by putting other elements into another crystal's structure, and relaxing or resizing it with learned potentials"}, "values": {"magnetic_order": "ferromagnetic", "kind_of_order_is_decided_in_this_method": true, "net_moment_μB_per_formula_unit": 10.0, "magnetisation_T": 0.86, "site_moments_μB": {"Cr1": 2.99, "Cr2": 3.29, "Cr3": 3.07, "Se1": -0.14, "Se2": -0.12, "Se3": -0.13, "S": -0.11}, "spin_polarisation_at_fermi_level_percent": 100, "whole_band_gap_of_the_insulating_spin_eV": 1.57, "list_of_orders": [{"order": "parallel spins", "energy_meV_per_magnetic_atom": 0}, {"order": "spins opposed in none of the Cr1–Cr2 pairs at 3.07 Å, none of the Cr1–Cr3 pairs at 3.41 Å and all at 3.91 Å", "energy_meV_per_magnetic_atom": 23}, {"order": "spins opposed in all of the Cr1–Cr2 pairs at 3.07 Å, all of the Cr1–Cr3 pairs at 3.41 Å and none at 3.91 Å", "energy_meV_per_magnetic_atom": 41}]}, "ground_state": {"method": "r²SCAN", "program": "dft", "energy_above_hull_meV_per_atom": 3}, "notes_on_the_results": {"notes": ["By their coarse meshes of k-points, the list's energies can be several meV off.", "This is the lowest state found from 25 collinear starts. The list's distances and energies, per Cr, are from rougher runs with fewer k-points, on the structure relaxed from parallel spins. With the two compared states relaxed and with the full k-points, the best other state lies 22 meV per Cr higher. The list leaves out further states, from +42 up.", "It is a half-metal, with its gap in the minority spin."]}}